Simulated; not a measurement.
{"material": "Cmcm Pd₃Te₂(010) on R-3m NaTmS₂(10-14)", "family": "metals on semiconductors and insulators", "design": {"substrate": "NaTmS2", "film": "Pd3Te2", "fit": 1}, "method": "One abrupt interface between two stoichiometric slabs in vacuum, at 0 K, with the film strained to the substrate. Each crystal was relaxed beforehand in r²SCAN+rVV10 in VASP. The learned potential PET-MAD ranked its faces and endings, and with D3 chose the arrangement, and but for a ferromagnet set the film's thinning and inner displacements and each slab's far face, which DFT holds as they are. r²SCAN+rVV10 in our DFT code (PAW, 480 eV, dipole correction) relaxed up to 6 Å on each side of the interface, and the same atoms of each slab alone, for up to three pairs of endings. The values are those of the pair with the highest work of separation less what its two cuts cost in the potential. Band edges are those of the unstrained bulk crystals in HSE06, plus any spin–orbit shift from r²SCAN in VASP, lined up by the atoms' potentials in each slab's middle, and followed to the interface along any field there.", "check_against_measurements": {"summary": "The barriers were compared with published measurements on 249 pairs, whatever face was measured and with a pair's two barriers related by its measured gap, and were 0.45 eV off for electrons and 0.53 for holes (root mean square), with the largest misses on wide gaps. Their differences between two substrates under one metal beat predicting none, though for electrons only narrowly without the gaps of over 5 eV, but those between two metals on one substrate didn't: they were 0.44 eV off against 0.38, though 70% of those measured at 0.2 eV or more had the right sign. The works were compared with those of 62 pairs, mostly from liquid drops on ceramics or glass and then raised by 28% (the median by which the solid metals' calculated surface energies exceed their liquids' measured surface tensions), and were 0.76 J/m² too high on average, most of all on nitrides, SiC and diamond, and their differences were worse than predicting none (1.04 against 0.54 J/m²). The dipole is unchecked. Where two metals' barriers were calculated to differ by 0.65 eV or more, the measured difference was typically a third of that, so a ranking of metals is the calculation's, and may not hold in real contacts. The 25 electron barriers that were calculated at 0.6 eV or less, with 1.5 eV or more for holes, were 0.5 eV too low on average. About a fifth of the library was added after this comparison: most of its magnets, ordered alloys and semimetals, every crystal of over 24 atoms, and those with Pr, Nd or a noble gas. Eleven electron barriers with those metals, seven of them Cr's, were then 0.77 eV off, or 0.43 without Cr on BN, which was 2.2 eV too low. Three more were stopped unfinished.", "properties": {"electron barrier": {"bar": "missed, with an error in a change of substrate of 0.63 eV, against a bar of 0.40 and 1.31 for predicting no change", "least_change_taken_as_resolved": "0.65 eV"}, "hole barrier": {"bar": "missed, with an error in a change of substrate of 0.80 eV, against a bar of 0.40 and 1.71 for predicting no change", "least_change_taken_as_resolved": "0.8 eV"}}, "failed": {"a barrier's change between two metals on one substrate": "an error of 0.44 eV, against a bar of 0.40 and 0.38 for predicting no change", "work of separation": "an error in a change of 1.04 J/m², against a bar of 0.45 and 0.54 for predicting no change"}}, "known_limit": "Against measurements of liquid metals on crystals with a gap, this method's works of separation did worse than predicting no change. They are those of ideal, clean faces, and can be many times the measured ones, above all on diamond, SiC and nitrides. Where our DFT code holds a lanthanide's 4f shell in the core, it uses pslibrary's PAW files with an added f projector. That projector was set by agreement with VASP, so a repeat in VASP isn't wholly independent. Where a line on other endings gives only their values, their warnings weren't printed. Such an ending may have a field, charge in its bands, next to no gap or rearranged atoms, as about half of those in a test of junctions did.", "warnings": ["The 4f electrons of Tm are held in the core, as for a trivalent atom.", "Nothing tests whether the two crystals would react, or whether this interface could be grown. Other faces, endings or oxygen contents can give very different values."], "substrate": {"formula": "NaTmS2", "space_group": "R-3m", "lattice_lengths_A": [3.896, 3.896, 19.649], "face": "(10-14)", "cells_in_the_ending": 1, "outer_planes_before_relaxing": "NaTmS₂, NaTmS₂ at 2.9 Å", "hse06_gap_eV": 3.17, "spin_orbit_coupling_included": true, "bare_ionisation_energy_eV": 5.76, "bare_electron_affinity_eV": 2.6}, "film": {"formula": "Pd3Te2", "space_group": "Cmcm", "lattice_lengths_A": [3.875, 12.691, 7.969], "face": "(010)", "cells_in_the_ending": 1, "outer_planes_before_relaxing": "Pd₂, Te₂ at 1.1 Å, Pd₂ at 2.2 Å", "bare_work_function_eV": 4.75}, "fit": "1 cell of Pd₃Te₂(010) on 1 of NaTmS₂(10-14), with [100] along [1-210], in 31.0 Å² and 48 atoms; the film is strained by +0.5% and −0.3% in the plane and −0.1% along its normal", "values": {"electron_barrier_eV": 1.41, "hole_barrier_eV": 1.76, "work_of_separation_J_per_m2": 1.13, "shortest_distance_across_A": 2.43, "interface_dipole_eV": 0.74}, "standard_errors": {}, "definitions": {"electron_barrier_eV": "The substrate's conduction edge less the Fermi level.", "hole_barrier_eV": "The Fermi level less the substrate's valence edge.", "work_of_separation_J_per_m2": "The energy to part the interface into two relaxed slabs, with the film still strained.", "shortest_distance_across_A": "The shortest distance between an atom of the substrate and one of the film.", "interface_dipole_eV": "How far joining raises the film's levels against the substrate's, from where a common vacuum level puts them."}, "search": ["the learned potential PET-MAD, with D3's dispersion, relaxed 30 placings of 3 pairs of endings, and has a work of separation of 1.23 J/m² for this one", "NaTmS₂ ends, before relaxing and in one cell of its face, in NaTmS₂, NaTmS₂ at 2.9 Å", "Pd₃Te₂ ends, before relaxing and in one cell of its face, in Pd₂, Te₂ at 1.1 Å, Pd₂ at 2.2 Å", "the potential has no spin, and was given Y in place of Tm"], "other_endings": ["in the same DFT with Pd₃Te₂ ending in Pd, Te₂ at 0.4 Å, Pd at 0.8 Å, Pd₂ at 2.5 Å, which ranks 0.19 J/m² behind: electron barrier 1.56 eV, hole barrier 1.60 eV, dipole +0.70 eV and work of separation 0.94 J/m²", "in the same DFT with Pd₃Te₂ ending in Te, Pd₂ at 1.2 Å, Pd at 2.9 Å, which ranks 0.81 J/m² behind: electron barrier 2.31 eV, hole barrier 0.86 eV, dipole +0.08 eV and work of separation 0.39 J/m²"], "bonding": "shortest distance across 2.43 Å (Pd–S, the film's atom first); contacts within 1.17 times their covalent radii and 0.7 Å of both atoms' shortest: Pd–S 6.5 per nm² at 2.43–2.45 Å, Te–Tm 3.2 per nm² at 3.46 Å", "structure": {"cell_A": [[3.896, 0.0, 0.0], [0.0, 7.946, 0.0], [0.0, 0.0, 43.2]], "symbols": "S Na Tm S S Na Tm S S Na Tm S S Na Tm S S Na Tm S S Na Tm S S Na Tm S Pd Te Te Pd Pd Pd Te Te Pd Pd Pd Te Te Pd Pd Pd Te Te Pd Pd", "substrate_atoms": 28, "positions_from_the_learned_potential_A": [[1.95, 6.44, 6.53], [0.0, 4.38, 6.66], [0.0, 0.28, 6.82], [1.95, 2.21, 6.74], [0.0, 0.43, 9.47], [1.95, 6.29, 9.47], [1.95, 2.36, 9.47], [3.9, 4.24, 9.56], [1.95, 2.41, 12.24], [0.0, 0.3, 12.32], [0.0, 4.28, 12.32], [1.95, 6.14, 12.41], [0.0, 4.32, 15.02], [1.95, 2.22, 15.1], [1.95, 6.19, 15.1], [3.9, 0.11, 15.19], [1.95, 6.23, 17.8], [0.0, 4.13, 17.89], [0.0, 0.15, 17.89], [1.95, 2.02, 17.97], [3.89, 0.19, 20.63], [1.95, 6.05, 20.67], [1.94, 2.09, 20.71], [3.89, 3.98, 20.84], [1.94, 2.13, 23.45], [3.89, 0.03, 23.5], [3.89, 4.08, 23.6], [1.94, 5.94, 23.49], [1.94, 0.04, 36.67], [3.89, 6.02, 36.48], [3.89, 2.0, 36.48], [1.94, 4.01, 35.94], [1.93, 1.53, 34.39], [1.93, 6.49, 34.39], [1.94, 4.01, 33.32], [3.88, 0.04, 33.19], [3.89, 2.55, 32.15], [3.88, 5.47, 32.15], [3.87, 0.04, 30.54], [1.93, 6.01, 30.09], [1.92, 2.02, 30.08], [3.87, 4.02, 29.67], [3.88, 1.49, 28.05], [3.89, 6.55, 28.05], [3.89, 4.01, 27.0], [1.94, 0.04, 26.79], [1.95, 2.58, 25.85], [1.95, 5.46, 25.87]], "relaxed_positions_A": [[1.95, 6.44, 6.53], [0.0, 4.38, 6.66], [0.0, 0.28, 6.82], [1.95, 2.21, 6.74], [0.0, 0.43, 9.47], [1.95, 6.29, 9.47], [1.95, 2.36, 9.47], [3.9, 4.24, 9.56], [1.95, 2.41, 12.24], [0.0, 0.3, 12.32], [0.0, 4.28, 12.32], [1.95, 6.14, 12.41], [0.0, 4.32, 15.02], [1.95, 2.22, 15.1], [1.95, 6.19, 15.1], [3.9, 0.11, 15.19], [1.95, 6.23, 17.8], [0.0, 4.13, 17.89], [0.0, 0.15, 17.89], [1.95, 2.02, 17.97], [3.89, 0.22, 20.58], [1.95, 6.04, 20.64], [1.95, 2.08, 20.67], [3.89, 3.93, 20.8], [1.94, 2.13, 23.36], [3.89, -0.01, 23.49], [3.89, 4.04, 23.5], [1.94, 5.87, 23.42], [1.94, 0.03, 36.62], [3.89, 6.01, 36.43], [3.89, 1.99, 36.42], [1.94, 4.0, 35.89], [1.93, 1.52, 34.33], [1.93, 6.48, 34.34], [1.94, 4.0, 33.27], [3.88, 0.03, 33.13], [3.89, 2.54, 32.09], [3.88, 5.46, 32.09], [3.88, 0.03, 30.48], [1.93, 6.0, 30.05], [1.93, 2.0, 30.05], [3.88, 4.0, 29.63], [3.89, 1.46, 27.95], [3.89, 6.54, 27.96], [3.89, 3.99, 26.97], [1.94, 0.02, 26.71], [1.94, 2.57, 25.77], [1.94, 5.42, 25.81]], "largest_force_eV_per_A": 0.03}, "run_times": ["structure search with the learned potential PET-MAD and D3 (48 atoms): 118 s on 16 vCPUs (AMD EPYC).", "r²SCAN+rVV10 potentials and edges of a bulk crystal in our DFT code (4 atoms): 8 s on 16 vCPUs (Intel Xeon).", "HSE06 band edges of a bulk crystal in our DFT code (4 atoms): 19 s on 16 vCPUs (AMD EPYC).", "r²SCAN+rVV10 relaxation of a slab in our DFT code, 7 runs (20 to 48 atoms): 21 to 89 s each on 16 vCPUs (AMD EPYC, Intel Xeon).", "r²SCAN+rVV10 single point of a slab in our DFT code, 7 runs (20 to 48 atoms): 16 to 97 s each on 16 vCPUs (AMD EPYC, Intel Xeon)."]}